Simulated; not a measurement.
{"series": "Adsorption of the fluorocarbons on chlorinated monoclinic HfO₂(-111), with 2.3 terminal Cl and 6.9 bridging Cl per nm²", "what_changes": "the carbon frame", "about": "These values are gathered from the members' own records, and the series may have further members that aren't given here. A pair of members is compared in the methods that have both. The methods disagree on it if two put it in opposite orders, each by more than any stated margin, and it's otherwise too close to tell if one is within that margin. Signs are counted likewise. A percentage is null where the mean size is within the margin. Agreement between methods doesn't show that they're right.", "quantities": [{"quantity": "adsorption energy, in eV", "methods_and_checks": ["Plane-wave PAW DFT, with one adsorbate in a periodic slab's cell. A learned potential proposed the poses, r²SCAN+rVV10 relaxed the best, and the other functionals took its lowest structure, which they relaxed again on metals and left as it was elsewhere, so another form may be lower in them. Each value is for the lowest structure found in which the adsorbate stays whole, counted from the clean slab and the free adsorbate, and is negative for binding. A member that reacted in every start, or in effect in its lowest structure, is missing. Reactions weren't searched for and no barrier was calculated, so a member with no remark on a lower product may be only metastable too. Members can also differ in their cell, as each one's coverage shows, and unlike surfaces in their slab's thickness and in how fully they're ended."], "members": [{"member": "CF4", "note": "0.8 per nm²; no bond to the surface; its class is unchecked against measurements", "r²SCAN+rVV10": -0.21, "rev-vdW-DF2": -0.16, "RPBE-D3": -0.12, "HSE06-D3": -0.17, "ωB97M-V": -0.21}, {"member": "C4F6", "note": "0.8 per nm²; no bond to the surface; its class is unchecked against measurements", "r²SCAN+rVV10": -0.47, "rev-vdW-DF2": -0.36, "RPBE-D3": -0.31, "HSE06-D3": -0.43, "ωB97M-V": -0.49}, {"member": "C4F8", "note": "0.8 per nm²; no bond to the surface; its class is unchecked against measurements", "r²SCAN+rVV10": -0.36, "rev-vdW-DF2": -0.28, "RPBE-D3": -0.22, "HSE06-D3": -0.32, "ωB97M-V": -0.38}], "agreement": {"margin": 0.05, "all methods": {"on_each_member's_sign": {"agree": 3, "disagree": 0}, "on_each_pair's_order": {"agree": 3, "disagree": 0}}, "rev-vdW-DF2 against r²SCAN+rVV10": {"on_each_member's_sign": {"agree": 3, "disagree": 0}, "on_each_pair's_order": {"agree": 3, "disagree": 0}, "mean_difference": 0.08, "mean_absolute_difference_as_percent_of_the_mean_size": 23.1, "mean_absolute_difference_in_changes_between_members_as_percent_of_their_mean_size": 23.1}, "RPBE-D3 against r²SCAN+rVV10": {"on_each_member's_sign": {"agree": 3, "disagree": 0}, "on_each_pair's_order": {"agree": 3, "disagree": 0}, "mean_difference": 0.13, "mean_absolute_difference_as_percent_of_the_mean_size": 37.5, "mean_absolute_difference_in_changes_between_members_as_percent_of_their_mean_size": 26.9}, "HSE06-D3 against r²SCAN+rVV10": {"on_each_member's_sign": {"agree": 3, "disagree": 0}, "on_each_pair's_order": {"agree": 3, "disagree": 0}, "mean_difference": 0.04, "mean_absolute_difference_as_percent_of_the_mean_size": 11.5, "mean_absolute_difference_in_changes_between_members_as_percent_of_their_mean_size": 0.0}, "ωB97M-V against r²SCAN+rVV10": {"on_each_member's_sign": {"agree": 3, "disagree": 0}, "on_each_pair's_order": {"agree": 3, "disagree": 0}, "mean_difference": -0.0133, "mean_absolute_difference_as_percent_of_the_mean_size": 3.8, "mean_absolute_difference_in_changes_between_members_as_percent_of_their_mean_size": 7.7}}}]}